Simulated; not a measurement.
{"material": "Fd-3m LiGa(110) on Pnma Ca₂Si(011)", "family": "metals on semiconductors and insulators", "design": {"substrate": "Ca2Si", "film": "LiGa", "fit": 1}, "method": "One abrupt interface between two stoichiometric slabs in vacuum, at 0 K, with the film strained to the substrate. Indices are on the axes of each space group's standard setting. Each crystal was relaxed beforehand in r²SCAN+rVV10 in VASP. The learned potential PET-MAD ranked its faces and endings, and with D3 chose the arrangement, and but for magnetic metals and some other magnets set the film's thinning and inner displacements and each slab's far face, which DFT holds as they are. r²SCAN+rVV10 in our DFT code (PAW, 480 eV, dipole correction) relaxed up to 6 Å on each side of the interface, and the same atoms of each slab alone, for up to three pairs of endings. The values are those of the pair with the highest work of separation less the cost of its two cuts, which is the potential's less what the bare slabs gain in DFT. Band edges are those of the unstrained bulk crystals in HSE06, plus any spin–orbit shift from r²SCAN in VASP, lined up by the atoms' potentials in each slab's middle, and followed to the interface along any field there.", "check_against_measurements": {"summary": "The barriers were compared with published measurements on 249 pairs, whatever face was measured and with a pair's two barriers related by its measured gap, and were 0.45 eV off for electrons and 0.53 for holes (root mean square), with the largest misses on wide gaps. Their differences between two substrates under one metal beat predicting none, though for electrons only narrowly without the gaps of over 5 eV, but those between two metals on one substrate didn't: they were 0.44 eV off against 0.38, though 70% of those measured at 0.2 eV or more had the right sign. The works were compared with those of 62 pairs, mostly from liquid drops on ceramics or glass and then raised by 28% (the median by which the solid metals' calculated surface energies exceed their liquids' measured surface tensions), and were 0.76 J/m² too high on average, most of all on nitrides, SiC and diamond, and their differences were worse than predicting none (1.04 against 0.54 J/m²). The dipole is unchecked. Where two metals' barriers were calculated to differ by 0.65 eV or more, the measured difference was typically a third of that, so a ranking of metals is the calculation's, and may not hold in real contacts. The 25 electron barriers that were calculated at 0.6 eV or less, with 1.5 eV or more for holes, were 0.5 eV too low on average. About a fifth of the library was added after this comparison: most of its magnets, ordered alloys and semimetals, every crystal of over 24 atoms, and those with Pr, Nd or a noble gas. Eleven electron barriers with those metals, seven of them Cr's, were then 0.77 eV off, or 0.43 without Cr on BN, which was 2.2 eV too low. Three more were stopped unfinished.", "properties": {"electron barrier": {"bar": "missed, with an error in a change of substrate of 0.63 eV, against a bar of 0.40 and 1.31 for predicting no change", "least_change_taken_as_resolved": "0.65 eV"}, "hole barrier": {"bar": "missed, with an error in a change of substrate of 0.80 eV, against a bar of 0.40 and 1.71 for predicting no change", "least_change_taken_as_resolved": "0.8 eV"}}, "failed": {"a barrier's change between two metals on one substrate": "an error of 0.44 eV, against a bar of 0.40 and 0.38 for predicting no change", "work of separation": "an error in a change of 1.04 J/m², against a bar of 0.45 and 0.54 for predicting no change"}}, "known_limit": "Against measurements of liquid metals on crystals with a gap, this method's works of separation did worse than predicting no change. They are those of ideal, clean faces, and can be many times the measured ones, above all on diamond, SiC and nitrides.", "warnings": ["Nothing tests how far the two crystals would react in time, or whether this interface could be grown. Other faces, endings or oxygen contents can give very different values."], "caution": "Some of these results are doubtful; see the notes after them.", "substrate": {"formula": "Ca2Si", "space_group": "Pnma", "lattice_lengths_A": [7.59, 4.809, 8.998], "face": "(011)", "cells_in_the_ending": 1, "outer_planes_before_relaxing": "Ca₂, Ca₂Si₂ at 1.1 Å, Ca₂Si₂ at 2.5 Å", "on_the_relaxed_bare_face": "each element's outermost atom lies at a depth of 0.0 Å for Ca and 0.9 Å for Si", "hse06_gap_eV": 0.68, "r2scan_rvv10_gap_without_spin_orbit_coupling_eV": 0.5, "spin_orbit_coupling_included": false, "bare_ionisation_energy_eV": 2.51, "bare_electron_affinity_eV": 1.84}, "film": {"formula": "LiGa", "space_group": "Fd-3m", "lattice_lengths_A": [6.139, 6.139, 6.139], "face": "(110)", "cells_in_the_ending": 1, "outer_planes_before_relaxing": "Li₂Ga₂, Li₂Ga₂ at 2.2 Å", "on_the_relaxed_bare_face": "each element's outermost atom lies at a depth of 0.0 Å for Li and 1.5 Å for Ga", "note": "The lattice lengths are the unstrained crystal's, and the bare levels the strained film's.", "bare_work_function_eV": 3.59}, "fit": "3 cells of LiGa(110) on 1 of Ca₂Si(011), with [1-1-2] along [100], in 77.4 Å² and 144 atoms; the film is strained by +0.9% and −4.0% in the plane and +0.1% along its normal", "values": {"electron_barrier_eV": 0.54, "hole_barrier_eV": 0.14, "work_of_separation_J_per_m2": 1.31, "shortest_distance_across_A": 2.44, "interface_dipole_eV": 1.21}, "standard_errors": {}, "definitions": {"electron_barrier_eV": "The substrate's conduction edge less the Fermi level.", "hole_barrier_eV": "The Fermi level less the substrate's valence edge.", "work_of_separation_J_per_m2": "The energy to part the interface into two relaxed slabs, with the film still strained.", "shortest_distance_across_A": "The shortest distance between an atom of the substrate and one of the film.", "interface_dipole_eV": "How far joining raises the film's levels against the substrate's, from where a common vacuum level puts them."}, "search": ["the learned potential PET-MAD, with D3's dispersion, relaxed 32 placings, and has a work of separation of 1.42 J/m² for this one", "Ca₂Si ends, before relaxing and in one cell of its face, in Ca₂, Ca₂Si₂ at 1.1 Å, Ca₂Si₂ at 2.5 Å", "LiGa ends, before relaxing and in one cell of its face, in Li₂Ga₂, Li₂Ga₂ at 2.2 Å"], "other_endings": [], "bonding": "shortest distance across 2.44 Å (Ga–Si, the film's atom first); contacts within 1.17 times their covalent radii and 0.7 Å of both atoms' shortest: Ga–Si 1.3 per nm² at 2.44 Å, Li–Si 2.6 per nm² at 2.69–2.73 Å, Ga–Ca 7.7 per nm² at 2.95–3.25 Å, Li–Ca 10.3 per nm² at 3.10–3.43 Å", "structure": {"cell_A": [[7.59, 0.0, 0.0], [0.0, 10.203, 0.0], [0.0, 0.0, 51.2]], "symbols": "Ca Ca Ca Ca Si Si Si Si Ca Ca Ca Ca Ca Ca Ca Ca Si Si Si Si Ca Ca Ca Ca Ca Ca Ca Ca Si Si Si Si Ca Ca Ca Ca Ca Ca Ca Ca Si Si Si Si Ca Ca Ca Ca Ca Ca Ca Ca Si Si Si Si Ca Ca Ca Ca Ca Ca Ca Ca Si Si Si Si Ca Ca Ca Ca Li Li Ga Ga Li Li Ga Ga Li Li Ga Ga Li Li Ga Ga Li Li Ga Ga Li Li Ga Ga Li Li Ga Ga Li Li Ga Ga Li Li Ga Ga Li Li Ga Ga Li Li Ga Ga Li Li Ga Ga Li Li Ga Ga Li Li Ga Ga Li Li Ga Ga Li Li Ga Ga Li Li Ga Ga Li Li Ga Ga", "substrate_atoms": 72, "positions_from_the_learned_potential_A": [[3.22, 3.83, 6.75], [0.57, 8.94, 6.76], [5.1, 6.7, 7.45], [6.28, 1.59, 7.45], [1.71, 1.43, 7.7], [2.09, 6.53, 7.7], [5.49, 4.1, 8.83], [5.89, 9.21, 8.83], [2.96, 9.15, 8.87], [0.84, 4.05, 8.87], [3.78, 2.07, 10.09], [0.02, 7.17, 10.1], [3.61, 5.92, 10.57], [0.19, 0.82, 10.57], [4.97, 9.04, 11.7], [6.42, 3.94, 11.7], [1.87, 3.71, 11.82], [1.92, 8.81, 11.82], [5.72, 6.5, 13.06], [5.67, 1.4, 13.06], [2.62, 1.17, 13.18], [1.17, 6.27, 13.18], [3.94, 4.25, 14.26], [7.44, 9.35, 14.26], [3.65, 8.22, 14.87], [0.15, 3.12, 14.87], [4.97, 1.11, 15.94], [6.42, 6.21, 15.94], [1.87, 5.98, 16.06], [1.92, 0.88, 16.06], [5.72, 8.76, 17.3], [5.67, 3.66, 17.3], [2.62, 3.43, 17.42], [1.17, 8.53, 17.42], [3.94, 6.52, 18.5], [7.44, 1.42, 18.5], [3.65, 0.28, 19.11], [0.15, 5.39, 19.11], [4.97, 3.37, 20.18], [6.42, 8.47, 20.18], [1.87, 8.24, 20.31], [1.92, 3.14, 20.31], [5.72, 0.83, 21.54], [5.67, 5.93, 21.54], [2.62, 5.7, 21.67], [1.17, 0.6, 21.67], [3.94, 8.79, 22.74], [7.44, 3.69, 22.74], [3.65, 2.55, 23.35], [0.15, 7.65, 23.35], [4.97, 5.64, 24.42], [6.42, 0.54, 24.42], [1.87, 0.31, 24.55], [1.92, 5.41, 24.55], [5.72, 3.09, 25.78], [5.67, 8.2, 25.78], [2.6, 7.97, 25.89], [1.18, 2.86, 25.86], [3.97, 0.88, 27.07], [7.44, 5.99, 27.06], [3.64, 4.8, 27.5], [0.14, 9.9, 27.56], [4.71, 7.97, 28.65], [6.65, 2.8, 28.6], [1.96, 2.59, 28.69], [1.83, 7.69, 28.82], [5.71, 5.4, 29.83], [5.63, 0.31, 29.8], [2.5, 0.1, 30.45], [1.28, 4.99, 30.32], [4.23, 2.93, 30.74], [7.16, 7.97, 30.75], [1.83, 8.02, 44.45], [1.65, 0.45, 44.45], [6.86, 2.07, 44.18], [6.74, 9.79, 44.19], [0.5, 1.25, 42.02], [5.51, 0.41, 42.02], [0.49, 8.9, 42.05], [2.98, 9.76, 42.05], [1.73, 8.06, 39.85], [1.74, 0.39, 39.85], [6.79, 2.1, 39.84], [6.81, 9.75, 39.84], [0.51, 1.28, 37.62], [5.53, 0.39, 37.61], [0.49, 8.92, 37.61], [3.0, 9.77, 37.66], [1.96, 7.93, 35.19], [1.63, 0.39, 35.29], [6.84, 2.19, 35.49], [6.73, 9.83, 35.41], [7.41, 1.47, 31.54], [5.34, 0.18, 32.48], [0.47, 9.08, 33.31], [3.02, 9.58, 33.37], [4.36, 1.21, 44.45], [4.18, 3.86, 44.45], [1.8, 5.48, 44.18], [1.68, 2.99, 44.19], [3.03, 4.65, 42.02], [0.45, 3.81, 42.02], [3.02, 2.09, 42.05], [5.51, 2.96, 42.05], [4.26, 1.26, 39.85], [4.27, 3.8, 39.85], [1.73, 5.5, 39.84], [1.75, 2.95, 39.84], [2.97, 4.67, 37.67], [0.37, 3.86, 37.49], [3.06, 2.1, 37.68], [5.56, 2.94, 37.73], [4.35, 1.18, 35.29], [4.29, 3.74, 35.63], [1.68, 5.44, 35.49], [1.83, 2.91, 35.56], [3.38, 4.87, 33.41], [0.71, 3.56, 33.37], [2.93, 2.03, 33.28], [5.56, 2.85, 33.38], [6.89, 4.61, 44.45], [6.71, 7.26, 44.45], [4.33, 8.88, 44.18], [4.21, 6.39, 44.19], [5.56, 8.05, 42.02], [2.98, 7.21, 42.02], [5.55, 5.49, 42.05], [0.46, 6.36, 42.05], [6.79, 4.66, 39.85], [6.8, 7.2, 39.85], [4.26, 8.9, 39.84], [4.28, 6.35, 39.84], [5.56, 8.03, 37.68], [2.97, 7.24, 37.65], [5.55, 5.47, 37.65], [0.47, 6.37, 37.69], [6.5, 4.91, 34.87], [6.98, 7.3, 35.49], [4.31, 8.87, 35.55], [4.26, 6.33, 35.56], [5.33, 7.64, 33.43], [2.8, 7.45, 31.62], [6.23, 4.99, 32.17], [0.73, 6.34, 33.18]], "relaxed_positions_A": [[3.22, 3.83, 6.75], [0.57, 8.94, 6.76], [5.1, 6.7, 7.45], [6.28, 1.59, 7.45], [1.71, 1.43, 7.7], [2.09, 6.53, 7.7], [5.49, 4.1, 8.83], [5.89, 9.21, 8.83], [2.96, 9.15, 8.87], [0.84, 4.05, 8.87], [3.78, 2.07, 10.09], [0.02, 7.17, 10.1], [3.61, 5.92, 10.57], [0.19, 0.82, 10.57], [4.97, 9.04, 11.7], [6.42, 3.94, 11.7], [1.87, 3.71, 11.82], [1.92, 8.81, 11.82], [5.72, 6.5, 13.06], [5.67, 1.4, 13.06], [2.62, 1.17, 13.18], [1.17, 6.27, 13.18], [3.94, 4.25, 14.26], [7.44, 9.35, 14.26], [3.65, 8.22, 14.87], [0.15, 3.12, 14.87], [4.97, 1.11, 15.94], [6.42, 6.21, 15.94], [1.87, 5.98, 16.06], [1.92, 0.88, 16.06], [5.72, 8.76, 17.3], [5.67, 3.66, 17.3], [2.62, 3.43, 17.42], [1.17, 8.53, 17.42], [3.94, 6.52, 18.5], [7.44, 1.42, 18.5], [3.65, 0.28, 19.11], [0.15, 5.39, 19.11], [4.97, 3.37, 20.18], [6.42, 8.47, 20.18], [1.87, 8.24, 20.31], [1.92, 3.14, 20.31], [5.72, 0.83, 21.54], [5.67, 5.93, 21.54], [2.62, 5.7, 21.67], [1.17, 0.6, 21.67], [3.94, 8.79, 22.74], [7.44, 3.69, 22.74], [3.65, 2.55, 23.35], [0.15, 7.65, 23.35], [4.97, 5.64, 24.42], [6.42, 0.54, 24.42], [1.87, 0.31, 24.55], [1.92, 5.41, 24.55], [5.72, 3.09, 25.78], [5.67, 8.2, 25.78], [2.61, 7.97, 25.88], [1.18, 2.86, 25.85], [3.96, 0.88, 27.06], [7.44, 5.99, 27.04], [3.62, 4.78, 27.51], [0.15, 9.89, 27.56], [4.73, 7.96, 28.64], [6.62, 2.8, 28.59], [1.95, 2.56, 28.72], [1.84, 7.64, 28.82], [5.68, 5.39, 29.89], [5.62, 0.3, 29.78], [2.54, 0.05, 30.44], [1.29, 4.97, 30.32], [4.21, 2.88, 30.76], [7.18, 7.97, 30.75], [1.84, 7.98, 44.57], [1.66, 0.42, 44.57], [6.87, 2.04, 44.3], [6.75, 9.76, 44.31], [0.51, 1.22, 42.14], [5.52, 0.38, 42.14], [0.5, 8.86, 42.18], [2.99, 9.73, 42.18], [1.74, 8.03, 39.98], [1.75, 0.36, 39.98], [6.8, 2.07, 39.96], [6.81, 9.72, 39.96], [0.52, 1.24, 37.72], [5.54, 0.35, 37.71], [0.5, 8.87, 37.71], [3.0, 9.73, 37.77], [1.96, 7.9, 35.27], [1.66, 0.32, 35.38], [6.87, 2.16, 35.55], [6.75, 9.77, 35.49], [7.43, 1.4, 31.5], [5.35, 0.12, 32.45], [0.46, 9.04, 33.35], [3.07, 9.49, 33.4], [4.37, 1.18, 44.57], [4.19, 3.82, 44.57], [1.81, 5.44, 44.3], [1.69, 2.96, 44.31], [3.04, 4.62, 42.14], [0.46, 3.78, 42.14], [3.03, 2.06, 42.18], [5.52, 2.93, 42.18], [4.27, 1.23, 39.98], [4.28, 3.76, 39.98], [1.74, 5.47, 39.96], [1.75, 2.92, 39.96], [2.99, 4.64, 37.76], [0.4, 3.82, 37.61], [3.08, 2.05, 37.78], [5.58, 2.9, 37.83], [4.36, 1.13, 35.36], [4.32, 3.69, 35.69], [1.68, 5.41, 35.56], [1.86, 2.85, 35.63], [3.4, 4.83, 33.44], [0.73, 3.53, 33.38], [2.94, 2.0, 33.32], [5.6, 2.78, 33.42], [6.9, 4.58, 44.57], [6.72, 7.23, 44.57], [4.34, 8.85, 44.3], [4.22, 6.36, 44.31], [5.57, 8.02, 42.14], [2.99, 7.18, 42.14], [5.56, 5.46, 42.18], [0.46, 6.33, 42.18], [6.8, 4.63, 39.98], [6.81, 7.17, 39.98], [4.27, 8.87, 39.96], [4.28, 6.32, 39.96], [5.57, 7.99, 37.78], [2.98, 7.19, 37.76], [5.57, 5.44, 37.73], [0.48, 6.33, 37.8], [6.53, 4.85, 34.93], [7.0, 7.25, 35.58], [4.3, 8.84, 35.65], [4.28, 6.29, 35.63], [5.36, 7.6, 33.48], [2.83, 7.4, 31.62], [6.22, 5.0, 32.23], [0.77, 6.31, 33.23]], "largest_force_eV_per_A": 0.056}, "notes_on_the_results": {"warnings": ["The joined cell has rearranged, moving an atom of Li in LiGa by 2.0 Å, and another search could end elsewhere.", "Alone, the slab of LiGa has rearranged, moving an atom of Li by 1.9 Å. Its bare levels are that slab's, and the work is measured against it."]}, "run_times": ["structure search with the learned potential PET-MAD and D3 (144 atoms): 307 s on 16 vCPUs (AMD EPYC).", "r²SCAN+rVV10 potentials and edges of a bulk crystal in our DFT code (12 atoms): 7 s on 16 vCPUs (AMD EPYC).", "HSE06 band edges of a bulk crystal in our DFT code (12 atoms): 19 s on 16 vCPUs (Intel Xeon).", "r²SCAN+rVV10 relaxation of a slab in our DFT code, 3 runs (72 to 144 atoms): 72 to 274 s each on 16 vCPUs (Intel Xeon).", "r²SCAN+rVV10 single point of a slab in our DFT code, 3 runs (72 to 144 atoms): 88 to 663 s each on 16 vCPUs (Intel Xeon)."]}